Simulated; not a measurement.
{"title": "Ordered monolayers of R–SH (R = phenyl) on bare wurtzite ZnO(10-10)", "method": "Plane-wave PAW DFT in VASP 6.6.1, at 0 K with no vibrations. rev-vdW-DF2 relaxed the structures, and r²SCAN+rVV10, optB88-vdW and BEEF-vdW are single points on those. The three vdW-DFs use VASP's recommended PAW datasets at 500 eV, and r²SCAN+rVV10 harder ones at 600 eV. The single points have real-space projectors, a dipole correction and on a metal a finer mesh of k-points than the relaxations. Smearing is Gaussian, of 0.15 eV on a metal and otherwise 0.03, and energies are extrapolated to none. At each density, rigid molecules with extended chains were packed from random starts, the learned potential PET-MAD-S with D3 relaxed and varied the best of those, and DFT relaxed the lowest few. The free molecule is the lowest of up to four conformers, with its chain extended. A second search on the potential began from the lowest arrangements of the heads and their protons that it had found with ethyl tails. Where a layer seemed to lie too high it had a further start, which was built from a like layer with another tail or on a like face, or came from a longer search on the potential.", "known_errors": "This kind of calculation missed our marks against measured monolayers, each of which was compared at its measured density, or else at the one with the lowest energy per molecule. For 33 layers the change of work function was off by 0.5 to 0.6 eV (69 to 87%, by the functional), mostly too negative, which is about as poor as guessing one value. Only 8 of those were measured from a clean face, and there rev-vdW-DF2 was off by 0.4 eV (56%). The tilts of 22 were off by 23° (109%), mostly too large. The thicknesses of 13 were off by 18%, and the densities of 18 by 19%, both mostly too small. The energies are unchecked. A second, harder search of 55 random layers found a packing over 0.1 eV lower for 3 of them, by up to 0.3 eV (16%). It moved their changes of work function, which depend strongly on the packing, by about 0.14 eV (12%) on average, and by up to 1.6 eV. Finer k-points moved 16 layers' energies by at most 0.02 eV (0.3% on average). The layer is a perfect crystal with at most three molecules in its cell, on a flat face. So small a cell can space the heads unevenly, which overstates a layer's crowding. A real layer has disordered chains, domains and pinholes, and may rebuild the face, as thiolates do on Cu, Ag and Au by binding adatoms. The search started from the stated form of the head, with acidic protons free to move, so another form may be lower. No barrier to forming the layer, or to its falling apart, was calculated. The energies leave out the entropy that a gas loses on binding, and any solvent, so they don't by themselves say which density forms. ", "face": {"name": "bare wurtzite ZnO(10-10)", "made": "The slab was cut from the bulk crystal, with 4 bilayers, of which the lowest 2 are held. Its back is bare and relaxed. It keeps the lattice constants of r²SCAN+rVV10, and was relaxed again in each layer's own cell."}, "molecule": {"formula": "C₆H₆S", "smiles": "Sc1ccccc1", "R": "phenyl"}, "equation": "R–SH → RS* + H*", "notation": "* marks what is on the face, and a negative energy is downhill from the clean face and the gas. The H* is on one of the face's anions. A tilt is from the face's normal, and the thickness runs from the clean face's highest atom to each molecule's highest, both other than H, and is averaged over the cell's molecules. The change of work function is that of the vacuum level over the face, against that under the slab. It leaves out band bending.", "layers": [{"molecules_per_nm²": 3.98, "area_per_molecule_Å²": 25.1, "molecules_in_the_cell": 2, "k_points": "2×3", "energy_of_the_equation_per_molecule_eV": {"rev-vdW-DF2": -2.16, "r²SCAN+rVV10": -2.33, "optB88-vdW": -2.36, "BEEF-vdW": -1.84}, "energy_per_area_in_rev-vdW-DF2_eV_per_nm²": -8.6, "change_of_work_function_eV": {"rev-vdW-DF2": -0.67, "r²SCAN+rVV10": -0.59, "optB88-vdW": -0.66, "BEEF-vdW": -0.54}, "tilt_of_each_tail_degrees": [40, 44], "thickness_Å": 5.3, "each_molecule's_bonds_to_the_face_Å": ["S–Zn 2.36, S–Zn 2.38", "S–Zn 2.29"], "packings_relaxed_with_the_potential": 345, "DFT's_other_packings_above_it_eV_per_molecule": [0.02, 0.03, 0.1]}, {"molecules_per_nm²": 2.98, "area_per_molecule_Å²": 33.5, "molecules_in_the_cell": 1, "k_points": "3×3", "energy_of_the_equation_per_molecule_eV": {"rev-vdW-DF2": -2.27, "r²SCAN+rVV10": -2.47, "optB88-vdW": -2.47, "BEEF-vdW": -2.03}, "energy_per_area_in_rev-vdW-DF2_eV_per_nm²": -6.8, "change_of_work_function_eV": {"rev-vdW-DF2": -0.68, "r²SCAN+rVV10": -0.6, "optB88-vdW": -0.68, "BEEF-vdW": -0.59}, "tilt_of_each_tail_degrees": [55], "thickness_Å": 4.4, "each_molecule's_bonds_to_the_face_Å": ["S–Zn 2.37, S–Zn 2.45"], "packings_relaxed_with_the_potential": 167, "DFT's_other_packings_above_it_eV_per_molecule": [0.07, 0.12]}, {"molecules_per_nm²": 2.39, "area_per_molecule_Å²": 41.9, "molecules_in_the_cell": 2, "k_points": "2×2", "energy_of_the_equation_per_molecule_eV": {"rev-vdW-DF2": -2.31, "r²SCAN+rVV10": -2.57, "optB88-vdW": -2.51, "BEEF-vdW": -1.9}, "energy_per_area_in_rev-vdW-DF2_eV_per_nm²": -5.5, "change_of_work_function_eV": {"rev-vdW-DF2": -0.43, "r²SCAN+rVV10": -0.36, "optB88-vdW": -0.43, "BEEF-vdW": -0.35}, "tilt_of_each_tail_degrees": [77, 79], "thickness_Å": 3.5, "each_molecule's_bonds_to_the_face_Å": ["S–Zn 2.31", "S–Zn 2.30, C–Zn 2.35"], "packings_relaxed_with_the_potential": 346, "DFT's_other_packings_above_it_eV_per_molecule": [0.04, 0.16]}], "between_the_densities": {"molecules_per_nm²_with_the_lowest_energy_per_molecule": {"rev-vdW-DF2": 2.39, "r²SCAN+rVV10": 2.39, "optB88-vdW": 2.39, "BEEF-vdW": 2.98}, "one_density_is_within_0.05_eV_of_the_lowest_in_every_method": false, "energy_of_each_added_molecule_eV": {"from 2.39 to 2.98 per nm²": {"rev-vdW-DF2": -2.1, "r²SCAN+rVV10": -2.1, "optB88-vdW": -2.3, "BEEF-vdW": -2.5}, "from 2.98 to 3.98 per nm²": {"rev-vdW-DF2": -1.8, "r²SCAN+rVV10": -1.9, "optB88-vdW": -2.0, "BEEF-vdW": -1.3}}, "note": "An added molecule's energy is a small difference between two layers, which magnifies their errors several times."}, "structure_of_one_layer": {"molecules_per_nm²": 3.98, "cell_Å": [[-6.451, 5.196, 0.0], [-3.226, -5.196, 0.0], [0.0, 0.0, 36.0]], "atoms_Å": ["Zn -8.07 0.16 1.34 held", "O -4.84 1.97 1.00 held", "Zn -3.23 2.58 1.82 held", "O -6.46 -0.66 1.96 held", "Zn -6.45 5.18 3.88 held", "O -6.45 1.94 3.77 held", "Zn -4.84 2.56 4.68 held", "O -8.06 -0.67 4.76 held", "Zn -8.07 -0.01 6.64", "O -4.87 1.96 6.58", "Zn -6.44 2.58 7.64", "O -6.43 4.57 7.63", "Zn -6.46 0.02 9.42", "O -6.40 1.97 9.56", "Zn -4.74 2.48 10.51", "O -8.05 -0.70 10.42", "Zn -4.84 0.16 1.34 held", "O -4.84 -3.22 1.00 held", "Zn -3.23 -2.62 1.82 held", "O -3.23 -0.66 1.96 held", "Zn -6.45 -0.02 3.88 held", "O -3.22 1.94 3.77 held", "Zn -4.84 -2.64 4.68 held", "O -4.84 -0.67 4.76 held", "Zn -4.83 -0.02 6.64", "O -4.81 -3.28 6.58", "Zn -3.22 2.55 7.48", "O -6.45 -0.65 7.59", "Zn -3.16 -0.09 9.45", "O -3.25 1.88 9.30", "Zn -4.95 -2.82 10.51", "O -4.87 -0.74 10.44", "Zn -1.62 0.16 1.34 held", "O -8.07 1.97 1.00 held", "Zn -6.45 2.58 1.82 held", "O -6.46 4.54 1.96 held", "Zn -3.23 -0.02 3.88 held", "O -3.22 -3.26 3.77 held", "Zn -8.06 2.56 4.68 held", "O -1.61 -0.67 4.76 held", "Zn -1.62 -0.07 6.66", "O -8.05 1.97 6.64", "Zn -3.24 -2.69 7.65", "O -3.25 -0.71 7.58", "Zn -6.53 5.15 9.54", "O -3.26 -3.24 9.60", "Zn -1.62 -2.59 10.67", "O -1.64 -0.68 10.45", "S -3.24 1.82 12.23", "C -3.17 3.05 13.52", "C -4.27 3.22 14.37", "C -4.20 4.11 15.44", "C -3.03 4.83 15.67", "C -1.93 4.66 14.83", "C -1.99 3.76 13.76", "H -5.20 2.66 14.17", "H -5.07 4.25 16.08", "H -2.98 5.54 16.50", "H -1.01 5.23 15.00", "H -1.10 3.59 13.15", "S -7.47 1.45 12.54", "C -8.80 1.36 13.72", "C -9.91 0.53 13.51", "C -10.87 0.36 14.51", "C -10.74 1.02 15.73", "C -9.64 1.87 15.94", "C -8.68 2.03 14.94", "H -10.04 -0.01 12.56", "H -11.72 -0.30 14.32", "H -11.49 0.89 16.51", "H -9.53 2.40 16.89", "H -7.81 2.68 15.11", "H -4.87 -0.39 11.36", "H -7.94 -0.20 11.30"]}, "run_times": ["rev-vdW-DF2 relaxation of a molecule in VASP, with the learned potential PET-MAD-S choosing the steps (13 atoms): 258 s on 32 vCPUs (AMD EPYC).", "single points of a molecule in VASP, in rev-vdW-DF2, optB88-vdW, BEEF-vdW (13 atoms): 193 s on 32 vCPUs (AMD EPYC).", "single points of a molecule in VASP, in r²SCAN+rVV10 (13 atoms): 223 s on 32 vCPUs (AMD EPYC).", "search over packings with the learned potential PET-MAD-S and D3, 12 runs (66 to 106 atoms): 366 to 762 s each on 32 vCPUs (AMD EPYC, Intel Xeon).", "rev-vdW-DF2 relaxation in VASP, with the learned potential PET-MAD-S choosing the steps, 10 runs (74 to 106 atoms): 409 to 2,547 s each on 32 vCPUs (AMD EPYC, Intel Xeon).", "rev-vdW-DF2 relaxation in VASP, with the learned potential PET-MAD-S choosing the steps, 9 runs (32 to 48 atoms): 355 to 1,682 s each on 16 vCPUs (AMD EPYC, Intel Xeon).", "single points in VASP, in rev-vdW-DF2, optB88-vdW, BEEF-vdW, 3 runs (74 to 106 atoms): 1,021 to 1,953 s each on 32 vCPUs (AMD EPYC).", "single points in VASP, in r²SCAN+rVV10, 6 runs (32 to 106 atoms): 551 to 2,183 s each on 32 vCPUs (AMD EPYC, Intel Xeon).", "single points in VASP, in rev-vdW-DF2, with spin, 2 runs (74 to 106 atoms): 513 to 649 s each on 32 vCPUs (AMD EPYC).", "single points in VASP, in rev-vdW-DF2, optB88-vdW, BEEF-vdW, 3 runs (32 to 48 atoms): 689 to 1,126 s each on 16 vCPUs (AMD EPYC).", "search over packings with the learned potential PET-MAD-S and D3, 6 runs (41 to 45 atoms): 111 to 196 s each on 16 vCPUs (AMD EPYC).", "single points in VASP, in rev-vdW-DF2, with spin (45 atoms): 359 s on 16 vCPUs (AMD EPYC)."]}